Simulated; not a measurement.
{"series": "Ions by the loss of H from SiHₙ(NHMe), in the gas", "what_changes": "the number of H ligands, n", "about": "These values are gathered from the members' own records, and the series may have further members that aren't given here. A pair of members is compared in the methods that have both. The methods disagree on it if two put it in opposite orders, each by more than any stated margin, and it's otherwise too close to tell if one is within that margin. Signs are counted likewise. A percentage is null where the mean size is within the margin. Agreement between methods doesn't show that they're right.", "quantities": [{"quantity": "the threshold at 0 K of dissociative attachment, with the electron on what is lost, in eV", "methods_and_checks": ["A threshold is the least energy that an electron has to bring for the parts at rest, with no barrier or resonance calculated, and a negative one means that the step gives out energy. Single points in PySCF, in a triple-zeta basis with diffuse functions (quadruple zeta for CCSD(T)), on ωB97X-D3(BJ) structures, with a shared spin–orbit shift and, unless the value is vertical, zero-point energy. A member may never have been made. Each ion has the lowest form that any start reached. Other isomers weren't searched for, and may lie lower. Thresholds of attachment aren't checked against measurements."], "members": [{"member": "e⁻ + SiH(NHMe) → Si(NHMe) + H⁻", "ωB97M-V": 2.5, "PBE0-D3(BJ)": 2.47, "r²SCAN-D4": 2.39, "B2GP-PLYP-D3(BJ)": 2.62, "CCSD(T)": 2.5}, {"member": "e⁻ + SiH3(NHMe) → SiH2(NHMe) + H⁻", "ωB97M-V": 3.07, "PBE0-D3(BJ)": 3.02, "r²SCAN-D4": 2.92, "B2GP-PLYP-D3(BJ)": 3.22, "CCSD(T)": 3.11}], "agreement": {"margin": 0.05, "all methods": {"on_each_member's_sign": {"agree": 2, "disagree": 0}, "on_each_pair's_order": {"agree": 1, "disagree": 0}}, "PBE0-D3(BJ) against ωB97M-V": {"on_each_member's_sign": {"agree": 2, "disagree": 0}, "on_each_pair's_order": {"agree": 1, "disagree": 0}, "mean_difference": -0.04, "mean_absolute_difference_as_percent_of_the_mean_size": 1.4, "mean_absolute_difference_in_changes_between_members_as_percent_of_their_mean_size": 3.5}, "r²SCAN-D4 against ωB97M-V": {"on_each_member's_sign": {"agree": 2, "disagree": 0}, "on_each_pair's_order": {"agree": 1, "disagree": 0}, "mean_difference": -0.13, "mean_absolute_difference_as_percent_of_the_mean_size": 4.7, "mean_absolute_difference_in_changes_between_members_as_percent_of_their_mean_size": 7.0}, "B2GP-PLYP-D3(BJ) against ωB97M-V": {"on_each_member's_sign": {"agree": 2, "disagree": 0}, "on_each_pair's_order": {"agree": 1, "disagree": 0}, "mean_difference": 0.135, "mean_absolute_difference_as_percent_of_the_mean_size": 4.8, "mean_absolute_difference_in_changes_between_members_as_percent_of_their_mean_size": 5.3}, "CCSD(T) against ωB97M-V": {"on_each_member's_sign": {"agree": 2, "disagree": 0}, "on_each_pair's_order": {"agree": 1, "disagree": 0}, "mean_difference": 0.02, "mean_absolute_difference_as_percent_of_the_mean_size": 0.7, "mean_absolute_difference_in_changes_between_members_as_percent_of_their_mean_size": 7.0}}}]}